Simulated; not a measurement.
{"material": "R-3m PdCoO₂(0001) on Fm-3m CaO(100)", "family": "metals on semiconductors and insulators", "design": {"substrate": "CaO", "film": "PdCoO2", "fit": 1}, "method": "One abrupt interface between two stoichiometric slabs in vacuum, at 0 K, with the film strained to the substrate. Indices are on the axes of each space group's standard setting. Each crystal was relaxed beforehand in r²SCAN+rVV10 in VASP. The learned potential PET-MAD ranked its faces and endings, and with D3 chose the arrangement, and but for magnetic metals and some other magnets set the film's thinning and inner displacements and each slab's far face, which DFT holds as they are. r²SCAN+rVV10 in our DFT code (PAW, 480 eV, dipole correction) relaxed up to 6 Å on each side of the interface, and the same atoms of each slab alone, for up to three pairs of endings. The values are those of the pair with the highest work of separation less the cost of its two cuts, which is the potential's less what the bare slabs gain in DFT. Band edges are those of the unstrained bulk crystals in HSE06, plus any spin–orbit shift from r²SCAN in VASP, lined up by the atoms' potentials in each slab's middle, and followed to the interface along any field there.", "check_against_measurements": {"summary": "The barriers were compared with published measurements on 249 pairs, whatever face was measured and with a pair's two barriers related by its measured gap, and were 0.45 eV off for electrons and 0.53 for holes (root mean square), with the largest misses on wide gaps. Their differences between two substrates under one metal beat predicting none, though for electrons only narrowly without the gaps of over 5 eV, but those between two metals on one substrate didn't: they were 0.44 eV off against 0.38, though 70% of those measured at 0.2 eV or more had the right sign. The works were compared with those of 62 pairs, mostly from liquid drops on ceramics or glass and then raised by 28% (the median by which the solid metals' calculated surface energies exceed their liquids' measured surface tensions), and were 0.76 J/m² too high on average, most of all on nitrides, SiC and diamond, and their differences were worse than predicting none (1.04 against 0.54 J/m²). The dipole is unchecked. Where two metals' barriers were calculated to differ by 0.65 eV or more, the measured difference was typically a third of that, so a ranking of metals is the calculation's, and may not hold in real contacts. The 25 electron barriers that were calculated at 0.6 eV or less, with 1.5 eV or more for holes, were 0.5 eV too low on average. About a fifth of the library was added after this comparison: most of its magnets, ordered alloys and semimetals, every crystal of over 24 atoms, and those with Pr, Nd or a noble gas. Eleven electron barriers with those metals, seven of them Cr's, were then 0.77 eV off, or 0.43 without Cr on BN, which was 2.2 eV too low. Three more were stopped unfinished.", "properties": {"electron barrier": {"bar": "missed, with an error in a change of substrate of 0.63 eV, against a bar of 0.40 and 1.31 for predicting no change", "least_change_taken_as_resolved": "0.65 eV"}, "hole barrier": {"bar": "missed, with an error in a change of substrate of 0.80 eV, against a bar of 0.40 and 1.71 for predicting no change", "least_change_taken_as_resolved": "0.8 eV"}}, "failed": {"a barrier's change between two metals on one substrate": "an error of 0.44 eV, against a bar of 0.40 and 0.38 for predicting no change", "work of separation": "an error in a change of 1.04 J/m², against a bar of 0.45 and 0.54 for predicting no change"}}, "known_limit": "Against measurements of liquid metals on crystals with a gap, this method's works of separation did worse than predicting no change. They are those of ideal, clean faces, and can be many times the measured ones, above all on diamond, SiC and nitrides. Our DFT code often warns that a k-mesh, which is shifted off Γ, lacks the crystal's symmetry. For 107 bulk crystals with that warning, the HSE06 gaps were within 0.1 eV of VASP's. Its effect on the slabs is untested.", "warnings": ["Nothing tests how far the two crystals would react in time, or whether this interface could be grown. Other faces, endings or oxygen contents can give very different values."], "substrate": {"formula": "CaO", "space_group": "Fm-3m", "lattice_lengths_A": [4.793, 4.793, 4.793], "face": "(100)", "cells_in_the_ending": 1, "outer_planes_before_relaxing": "CaO, CaO at 2.4 Å", "on_the_relaxed_bare_face": "each element's outermost atom lies at a depth of 0.0 Å for Ca and 0.0 Å for O", "hse06_gap_eV": 5.31, "r2scan_rvv10_gap_without_spin_orbit_coupling_eV": 4.16, "spin_orbit_coupling_included": false, "bare_ionisation_energy_eV": 5.2, "bare_electron_affinity_eV": -0.11}, "film": {"formula": "PdCoO2", "space_group": "R-3m", "lattice_lengths_A": [2.817, 2.817, 17.74], "face": "(0001)", "cells_in_the_ending": 1, "outer_planes_before_relaxing": "Pd, O at 2.0 Å, Co at 3.0 Å", "on_the_relaxed_bare_face": "each element's outermost atom lies at a depth of 0.0 Å for Pd, 2.0 Å for O and 3.0 Å for Co", "note": "The lattice lengths are the unstrained crystal's, and the bare levels the strained film's.", "bare_work_function_eV": 4.5}, "fit": "5 cells of PdCoO₂(0001) on 3 of CaO(100), with [10-10] along [001], in 34.5 Å² and 88 atoms; the film is strained by +2.1% and −1.8% in the plane and +0.2% along its normal", "values": {"electron_barrier_eV": 2.0, "hole_barrier_eV": 3.31, "work_of_separation_J_per_m2": 1.61, "shortest_distance_across_A": 2.22, "interface_dipole_eV": 2.61}, "standard_errors": {}, "definitions": {"electron_barrier_eV": "The substrate's conduction edge less the Fermi level.", "hole_barrier_eV": "The Fermi level less the substrate's valence edge.", "work_of_separation_J_per_m2": "The energy to part the interface into two relaxed slabs, with the film still strained.", "shortest_distance_across_A": "The shortest distance between an atom of the substrate and one of the film.", "interface_dipole_eV": "How far joining raises the film's levels against the substrate's, from where a common vacuum level puts them."}, "search": ["the learned potential PET-MAD, with D3's dispersion, relaxed 32 placings of 2 pairs of endings, and has a work of separation of 1.68 J/m² for this one", "CaO ends, before relaxing and in one cell of its face, in CaO, CaO at 2.4 Å", "PdCoO₂ ends, before relaxing and in one cell of its face, in Pd, O at 2.0 Å, Co at 3.0 Å"], "other_endings": ["in the same DFT with PdCoO₂ ending in O, Co at 1.0 Å, O at 1.9 Å, which ranks 0.24 J/m² behind: electron barrier 4.40 eV, hole barrier 0.92 eV, dipole +3.60 eV and work of separation 1.39 J/m², with a bare work function of 7.88 eV for PdCoO₂ and O–Ca nearest across (its joined cell's furthest atom, of Ca, moved 0.18 Å)"], "bonding": "shortest distance across 2.22 Å (Pd–O, the film's atom first); contacts within 1.17 times their covalent radii and 0.7 Å of both atoms' shortest: Pd–O 8.7 per nm² at 2.22–2.35 Å, Pd–Ca 11.6 per nm² at 2.54–2.80 Å", "structure": {"cell_A": [[3.389, 3.389, 0.0], [-6.778, 3.389, 0.0], [0.0, 0.0, 43.2]], "symbols": "Ca O Ca O Ca O Ca O Ca O Ca O Ca O Ca O Ca O Ca O Ca O Ca O Ca O Ca O Ca O Ca O Ca O Ca O Ca O Ca O Ca O Ca O Ca O Ca O O Co O Pd O Co O Pd O Co O Pd O Co O Pd O Co O Pd O Co O Pd O Co O Pd O Co O Pd O Co O Pd O Co O Pd", "substrate_atoms": 48, "positions_from_the_learned_potential_A": [[-1.69, 5.08, 7.19], [-3.39, 3.39, 7.22], [-3.39, 3.39, 9.56], [-1.7, 5.08, 9.57], [-1.69, 5.08, 11.95], [-3.39, 3.39, 11.95], [-3.39, 3.39, 14.35], [-1.69, 5.08, 14.35], [-1.69, 5.08, 16.74], [-3.39, 3.39, 16.74], [-3.39, 3.39, 19.14], [-1.69, 5.08, 19.14], [-1.7, 5.09, 21.52], [-3.38, 3.39, 21.54], [-3.41, 3.41, 23.87], [-1.75, 5.14, 23.93], [-5.08, 5.08, 7.19], [-3.39, 6.78, 7.22], [-3.39, 6.78, 9.56], [1.69, 1.69, 9.57], [1.69, 1.69, 11.95], [-6.78, 3.39, 11.95], [-6.78, 3.39, 14.35], [1.69, 1.69, 14.35], [1.69, 1.69, 16.74], [-6.78, 3.39, 16.74], [3.39, 3.39, 19.14], [1.69, 1.69, 19.14], [1.69, 1.7, 21.51], [0.0, 0.0, 21.51], [-6.78, 3.39, 23.88], [-5.08, 5.09, 23.9], [-1.69, 1.69, 7.19], [-0.0, 3.39, 7.22], [0.0, 3.39, 9.56], [-1.7, 1.69, 9.57], [-1.69, 1.69, 11.95], [0.0, 3.39, 11.95], [0.0, 3.39, 14.35], [-1.69, 1.69, 14.35], [-1.69, 1.69, 16.74], [0.0, 3.39, 16.74], [0.0, 3.39, 19.14], [-1.69, 1.69, 19.14], [-1.69, 1.69, 21.52], [-0.0, 3.4, 21.54], [0.02, 3.36, 23.87], [-1.63, 1.64, 23.93], [0.16, 2.19, 36.01], [-5.05, 5.12, 35.14], [-3.48, 4.65, 34.16], [-3.47, 4.66, 32.19], [-3.5, 4.69, 30.18], [0.14, 2.15, 29.22], [-5.09, 5.08, 28.18], [-5.08, 5.09, 26.09], [-1.88, 4.22, 36.01], [-0.3, 3.76, 35.14], [1.27, 3.3, 34.16], [1.27, 3.3, 32.19], [1.3, 3.28, 30.18], [-1.91, 4.21, 29.29], [-0.33, 3.74, 28.41], [-0.33, 3.76, 26.41], [-2.55, 1.51, 36.01], [-0.98, 1.05, 35.14], [-6.19, 3.98, 34.16], [-6.18, 3.98, 32.19], [-6.2, 3.97, 30.16], [-2.57, 1.48, 29.29], [-1.03, 1.03, 28.22], [-1.17, 1.19, 26.15], [-3.91, 6.26, 36.01], [-2.33, 5.8, 35.14], [-0.76, 5.33, 34.16], [-0.76, 5.33, 32.19], [-0.76, 5.36, 30.22], [-3.94, 6.22, 29.17], [-2.35, 5.75, 28.22], [-2.19, 5.61, 26.14], [-4.59, 3.54, 36.01], [-3.01, 3.08, 35.14], [-1.44, 2.62, 34.16], [-1.44, 2.62, 32.19], [-1.41, 2.62, 30.22], [-4.63, 3.52, 29.22], [-3.03, 3.06, 28.41], [-3.01, 3.05, 26.41]], "relaxed_positions_A": [[-1.69, 5.08, 7.19], [-3.39, 3.39, 7.22], [-3.39, 3.39, 9.56], [-1.7, 5.08, 9.57], [-1.69, 5.08, 11.95], [-3.39, 3.39, 11.95], [-3.39, 3.39, 14.35], [-1.69, 5.08, 14.35], [-1.69, 5.08, 16.74], [-3.39, 3.39, 16.74], [-3.39, 3.39, 19.14], [-1.69, 5.08, 19.14], [-1.7, 5.09, 21.53], [-3.38, 3.39, 21.52], [-3.4, 3.41, 23.89], [-1.75, 5.15, 23.9], [-5.08, 5.08, 7.19], [-3.39, 6.78, 7.22], [-3.39, 6.78, 9.56], [1.69, 1.69, 9.57], [1.69, 1.69, 11.95], [-6.78, 3.39, 11.95], [-6.78, 3.39, 14.35], [1.69, 1.69, 14.35], [1.69, 1.69, 16.74], [-6.78, 3.39, 16.74], [3.39, 3.39, 19.14], [1.69, 1.69, 19.14], [1.7, 1.7, 21.53], [0.0, 0.0, 21.5], [-6.77, 3.39, 23.9], [-5.08, 5.09, 23.9], [-1.69, 1.69, 7.19], [-0.0, 3.39, 7.22], [0.0, 3.39, 9.56], [-1.7, 1.69, 9.57], [-1.69, 1.69, 11.95], [0.0, 3.39, 11.95], [0.0, 3.39, 14.35], [-1.69, 1.69, 14.35], [-1.69, 1.69, 16.74], [0.0, 3.39, 16.74], [0.0, 3.39, 19.14], [-1.69, 1.69, 19.14], [-1.69, 1.69, 21.53], [-0.0, 3.39, 21.52], [0.02, 3.37, 23.89], [-1.63, 1.64, 23.9], [0.15, 2.18, 36.03], [-5.06, 5.11, 35.17], [-3.49, 4.65, 34.18], [-3.49, 4.65, 32.22], [-3.51, 4.68, 30.21], [0.13, 2.15, 29.24], [-5.09, 5.07, 28.19], [-5.08, 5.09, 26.11], [-1.89, 4.21, 36.03], [-0.31, 3.75, 35.17], [1.26, 3.29, 34.18], [1.26, 3.29, 32.22], [1.29, 3.27, 30.21], [-1.91, 4.2, 29.31], [-0.34, 3.74, 28.42], [-0.34, 3.76, 26.37], [-2.57, 1.5, 36.03], [-0.99, 1.04, 35.17], [-6.2, 3.97, 34.18], [-6.2, 3.97, 32.22], [-6.21, 3.96, 30.18], [-2.58, 1.48, 29.31], [-1.04, 1.03, 28.23], [-1.16, 1.18, 26.16], [-3.92, 6.25, 36.03], [-2.35, 5.79, 35.17], [-0.78, 5.32, 34.18], [-0.77, 5.33, 32.22], [-0.77, 5.36, 30.24], [-3.95, 6.22, 29.19], [-2.36, 5.74, 28.23], [-2.2, 5.62, 26.16], [-4.6, 3.54, 36.03], [-3.03, 3.08, 35.17], [-1.46, 2.61, 34.18], [-1.45, 2.62, 32.22], [-1.42, 2.62, 30.24], [-4.63, 3.52, 29.24], [-3.04, 3.05, 28.42], [-3.01, 3.05, 26.37]], "largest_force_eV_per_A": 0.045}, "run_times": ["structure search with the learned potential PET-MAD and D3 (88 atoms): 196 s on 16 vCPUs (Intel Xeon).", "r²SCAN+rVV10 potentials and edges of a bulk crystal in our DFT code (2 atoms): 4 s on 16 vCPUs (AMD EPYC).", "HSE06 band edges of a bulk crystal in our DFT code (2 atoms): 9 s on 16 vCPUs (AMD EPYC).", "r²SCAN+rVV10 relaxation of a slab in our DFT code, 5 runs (40 to 88 atoms): 32 to 533 s each on 16 vCPUs (AMD EPYC, Intel Xeon).", "r²SCAN+rVV10 single point of a slab in our DFT code, 5 runs (40 to 88 atoms): 54 to 291 s each on 16 vCPUs (AMD EPYC, Intel Xeon)."]}